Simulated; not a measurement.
{"property": "nucleation of a metal on a surface: a small cluster, flat against heaped", "metal": "Sb", "atoms": 2, "substrate": "α-cristobalite SiO₂(101) with 2.4 OSiMe₃ and 2.4 OH per nm²", "series": ["Sb clusters on α-cristobalite SiO₂(101) with 2.4 OSiMe₃ and 2.4 OH per nm², by the number of atoms", "Clusters of 2 atoms on α-cristobalite SiO₂(101) with 2.4 OSiMe₃ and 2.4 OH per nm², by the metal", "Clusters of 2 Sb atoms, by the substrate"], "slab": "The slab was cut from the bulk crystal, with two sheets of tetrahedra. Its lowest layers are held at the bulk's places, and their cut bonds are capped with H. Its top was annealed with the learned potential PET-MAD-S 1.6, and r²SCAN+rVV10 then chose among several forms. SiMe₃ took the place of H in half of the silanols. Its cell has 160 atoms. The groups are crowded, and this is one of several ways to place them.", "method": "Plane-wave PAW DFT, with a dipole correction, a 2×2 k-mesh and 0.03 eV of Gaussian smearing, from which the energies are extrapolated to none. r²SCAN+rVV10 (cutoff 570 eV) chose the structures. PBEsol (510 eV) and rev-vdW-DF2 (510 eV) relaxed those again wherever they give a value, with no wider search. All are on r²SCAN+rVV10's lattice. HSE06+D3(BJ) (510 eV) gives single points on r²SCAN+rVV10's structures. In the DFT code each final energy had a search for lower electronic states with collinear spins, which doesn't try every magnetic order. There is no spin–orbit, zero-point or thermal term, and no vibrations were calculated. The free atom is in each method's lowest state, which needn't be the real atom's.", "search": "The learned potentials PET-MAD-S v1.6.0 and PET-OMat-S v1.0.0 (with D3) and a third one relaxed 406 random, grown and altered starts, some of them as deep as the lone adatom, and any that split or came within 4.3 Å of its periodic image was dropped. r²SCAN+rVV10 at 450 eV on a 1×1 k-mesh shifted off Γ began to relax 21 of their low structures, and went on with 10, of which 4 had the full settings. A potential also chose some of the relaxations' steps, but every structure here ends on DFT's own forces (at most 0.06 eV/Å, or 0.08 in the other relaxed methods).", "definitions": "A cluster is heaped if an atom sits on top of others, or stands over 1.2 Å above one and clearly further from the slab, so an upright one counts. Any other is called flat, and can be tilted, puckered or even three-dimensional. Either may be a saddle. One under which a bond of the slab has parted counts apart, as reacted. Reactions, alloying and defects weren't searched for. But for their difference, the energies are of the lower of flat and heaped, and a positive binding is a gain.", "known_errors": "This method missed our own marks against measurements. In r²SCAN+rVV10, dimers' binding on metals had a median error of 47% (0.09 eV; always guessing the measured median gives 34%), too strong in 6 of 14, with the right sign in 10 of 11 changes over 0.1 eV. Lone atoms' binding, nearly all on metals, had a median error of 26% (0.53 eV; always guessing the measured median gives 15%), too strong in 21 of 26, with the right sign in 48 of 62 changes over 0.1 eV. Whether the flat cluster of six is the lower gave the observed wetting in 50 of 59 pairs, and wrongly said 'wets' in 9 and 'does not wet' in 0, while guessing that metals alone are wetted gets 50. No nitride, silica or passivated face was among these. A search of twice the effort from another seed, on 25 random pairs of this sort, ended over 0.1 eV lower for 8 of 129 structures and as much higher for 1 (by at most 1.2 eV, or 11% of that one's binding against free atoms). It found 6 forms that the first hadn't, and missed 3. With a denser mesh (and a metal one layer thicker) or a wider sheet, the binding per atom of 12 clusters of four against free atoms moved by at most 0.09 eV (2%). Heaped less flat moved by at most 0.11 eV (10% of its mean size), but for one case whose new search missed the lowest heap, by 2.0 eV.", "doubts": ["Some of these results are doubtful; see the notes after them."], "note": "Its heaped form reaches 3.1 Å deeper than the flat one, into the surface or a hollow of it, and so isn't a mound on top.", "energies_eV": {"heaped less flat, for the whole cluster (positive if flat is lower)": {"r²SCAN+rVV10": -0.08, "PBEsol": 0.0, "rev-vdW-DF2": -0.03, "HSE06+D3(BJ)": -0.15}, "binding per atom, against lone adatoms": {"r²SCAN+rVV10": 1.34, "PBEsol": 1.77, "rev-vdW-DF2": 1.56, "HSE06+D3(BJ)": 1.29}, "binding of the last atom, against a lone adatom": {"r²SCAN+rVV10": 2.68, "PBEsol": 3.54, "rev-vdW-DF2": 3.12, "HSE06+D3(BJ)": 2.57}, "binding per atom, against free atoms": {"r²SCAN+rVV10": 1.58, "PBEsol": 1.79, "rev-vdW-DF2": 1.8, "HSE06+D3(BJ)": 1.67}}, "agreement_on_the_sign": {"heaped less flat, for the whole cluster (positive if flat is lower)": "too close to tell, as a value is within 0.05 eV of zero", "binding per atom, against lone adatoms": "all 4 methods agree"}, "structures_in_r²SCAN+rVV10": {"surface_cell_ang": [[12.86, 0.0], [-2.05, 12.69]], "flat": {"shape": "a line", "raised_atoms": 0, "distances_between_neighbours_ang": [2.48], "each_atom's_nearest_in_the_slab_ang": ["H 3.44", "H 3.35"], "heights_over_the_clean_slab's_highest_atom_but_H_ang": [2.23, 1.96], "largest_move_of_a_slab_atom_but_H_ang": 0.14, "bader_charge_e": 0.05, "atoms'_Hirshfeld_moments_muB": [0.0, 0.0], "moment_of_the_cell_muB": 0.0, "highest_filled_and_lowest_empty_level_on_the_mesh_from_the_vacuum_eV": [-5.98, -3.5], "binding_within_the_cluster_lifted_off_and_frozen_eV": 2.83, "binding_of_that_frozen_cluster_to_the_slab_eV": 0.26, "distance_to_its_periodic_image_ang": 10.4, "atoms_from_its_middle_ang": ["Sb -1.22 0.20 0.14", "Sb 1.22 -0.20 -0.14"], "nearest_slab_atoms_ang": ["H 1.68 -2.73 -2.28", "H -0.83 -1.06 -3.04", "H -0.79 2.83 -2.21", "H -2.96 -2.04 -2.09", "H 3.99 1.15 -2.04", "H -3.73 1.31 -2.32", "H 2.64 2.13 -2.61"]}, "heaped": {"shape": "a line", "raised_atoms": 1, "distances_between_neighbours_ang": [2.48], "each_atom's_nearest_in_the_slab_ang": ["H 3.39", "H 3.09, H 3.13, H 3.18, O 3.50, H 3.51, H 3.52"], "heights_over_the_clean_slab's_highest_atom_but_H_ang": [1.31, -1.11], "largest_move_of_a_slab_atom_but_H_ang": 0.54, "bader_charge_e": 0.08, "atoms'_Hirshfeld_moments_muB": [0.0, 0.0], "moment_of_the_cell_muB": 0.0, "highest_filled_and_lowest_empty_level_on_the_mesh_from_the_vacuum_eV": [-5.6, -3.28], "binding_within_the_cluster_lifted_off_and_frozen_eV": 2.82, "binding_of_that_frozen_cluster_to_the_slab_eV": 0.34, "distance_to_its_periodic_image_ang": 12.7, "atoms_from_its_middle_ang": ["Sb 0.20 0.21 1.21", "Sb -0.20 -0.21 -1.21"], "nearest_slab_atoms_ang": ["H 0.65 -3.17 -0.97", "H 0.34 2.88 -1.22", "H -1.91 -2.53 0.12", "H 2.99 1.60 -0.13", "O -0.97 2.37 -3.45", "H -3.69 -0.07 -0.90", "H 2.62 0.16 -3.29"]}}, "states_in_HSE06+D3(BJ)": {"flat": {"moment_of_the_cell_muB": 0.0, "highest_filled_and_lowest_empty_level_on_the_mesh_from_the_vacuum_eV": [-6.17, -3.25]}, "heaped": {"moment_of_the_cell_muB": 0.0, "highest_filled_and_lowest_empty_level_on_the_mesh_from_the_vacuum_eV": [-5.79, -2.99]}, "clean slab": {"band_edges_from_the_vacuum_on_a_2x2_mesh_through_Gamma_eV": [-7.51, -0.78]}, "D3's_part_of_heaped_less_flat_which_can_jump_with_coordination_eV": -0.33}, "lone_adatom": {"binding_against_the_free_atom_eV": {"r²SCAN+rVV10": 0.24, "PBEsol": 0.02, "rev-vdW-DF2": 0.24, "HSE06+D3(BJ)": 0.38}, "in_r²SCAN+rVV10": {"each_atom's_nearest_in_the_slab_ang": ["H 3.01, H 3.09, H 3.15, H 3.41, H 3.41"], "heights_over_the_clean_slab's_highest_atom_but_H_ang": [-1.04], "largest_move_of_a_slab_atom_but_H_ang": 0.35, "bader_charge_e": 0.07, "atoms'_Hirshfeld_moments_muB": [2.6], "moment_of_the_cell_muB": 3.0, "highest_filled_and_lowest_empty_level_on_the_mesh_from_the_vacuum_eV": [-5.12, -2.84]}}, "free_atom's_unpaired_electrons": {"r²SCAN+rVV10": 3.0, "PBEsol": 3.0, "rev-vdW-DF2": 3.0, "HSE06+D3(BJ)": 3.0}, "clean_slab_in_r²SCAN+rVV10": {"band_edges_from_the_vacuum_on_a_2x2_mesh_through_Gamma_eV": [-6.86, -0.93]}, "notes_on_the_results": {"doubts": ["The lone adatom lies 1.0 Å below the slab's highest atom but H, and so in the surface or a hollow of it.", "Under the heaped cluster, a slab atom over 4.5 Å away moved by 0.5 Å, so its energy may include a change of the surface itself.", "An atom of the heaped cluster lies 1.1 Å below the slab's highest atom but H, and so in the surface or a hollow of it.", "In r²SCAN+rVV10 the lone adatom has sunk into the surface, while 1 of the 2 atoms of the cluster that the energies use lies over 1.5 Å higher. So its bindings against lone adatoms include the cost of bringing those up, and don't say how atoms bind when they meet on top of the surface."]}, "run_times": ["relaxations with a learned potential, and not DFT, 6 runs (161 to 162 atoms): 1 to 16 s each on one shared H100.", "search for a cluster's structures on the learned potential PET-MAD-S v1.6.0, 2 runs (161 to 162 atoms): 410 to 884 s each on 8 vCPUs (AMD EPYC, Intel Xeon).", "search for a cluster's structures on the learned potential PET-OMat-S v1.0.0, 2 runs (161 to 162 atoms): 1,230 to 1,346 s each on 8 vCPUs (AMD EPYC, Intel Xeon).", "r²SCAN+rVV10 points of a first look at a cluster, in the DFT code, 10 runs (161 to 162 atoms): 12 to 15 s each on one H100.", "r²SCAN+rVV10 points of a first look at a cluster (first steps chosen on PET-MAD-S v1.6.0, corrected to them), in the DFT code, 6 runs (161 to 162 atoms): 21 to 30 s each on one H100.", "r²SCAN+rVV10 points of a first look at a cluster (first steps chosen on PET-OMat-S v1.0.0, corrected to them), in the DFT code, 13 runs (161 to 162 atoms): 18 to 42 s each on one H100.", "r²SCAN+rVV10 points that relax a cluster, in the DFT code, 8 runs (161 to 162 atoms): 12 to 17 s each on one H100.", "r²SCAN+rVV10 points that relax a cluster (first steps chosen on PET-OMat-S v1.0.0, corrected to them), in the DFT code (162 atoms): 34 s on one H100.", "r²SCAN+rVV10 points that relax a cluster (first steps chosen on PET-MAD-S v1.6.0, corrected to them), in the DFT code (162 atoms): 17 s on one H100.", "r²SCAN+rVV10 points that relax a cluster, with the search for lower states (first steps chosen on PET-MAD-S v1.6.0, corrected to them), in the DFT code, 2 runs (162 atoms): 35 to 62 s each on one H100.", "r²SCAN+rVV10 points that relax a cluster, with the search for lower states, in the DFT code, 3 runs (161 to 162 atoms): 21 to 26 s each on one H100.", "search for a cluster's structures at the lone adatom's depth, on the learned potential PET-MAD-S v1.6.0, 2 runs (162 atoms): 210 to 400 s each on 16 vCPUs (Intel Xeon).", "search for a cluster's structures at the lone adatom's depth, on the learned potential PET-OMat-S v1.0.0, 2 runs (162 atoms): 301 to 503 s each on 16 vCPUs (AMD EPYC).", "PBEsol points that relax a cluster, with the search for lower states, in the DFT code, 2 runs (161 to 162 atoms): 21 to 27 s each on one H100.", "rev-vdW-DF2 points that relax a cluster, with the search for lower states, in the DFT code, 2 runs (161 to 162 atoms): 28 to 34 s each on one H100.", "HSE06+D3(BJ) single point of a cluster on its slab, with the search for lower states, in the DFT code, 3 runs (161 to 162 atoms): 71 to 72 s each on one H100.", "r²SCAN+rVV10 single points of a cluster lifted off its slab, with the search for lower states, in the DFT code, 2 runs (2 atoms): 10 to 14 s each on one H100.", "PBEsol points that relax a cluster, with the search for lower states (first steps chosen on PET-MAD-S v1.6.0, corrected to them), in the DFT code (162 atoms): 60 s on one H100.", "rev-vdW-DF2 points that relax a cluster, with the search for lower states (first steps chosen on PET-MAD-S v1.6.0, corrected to them), in the DFT code (162 atoms): 39 s on one H100.", "r²SCAN+rVV10 relaxation of a clean slab (160 atoms): 491 s on 16 vCPUs (Intel Xeon).", "test of whether clusters break a slab's bonds, on the learned potential PET-MAD-S v1.6.0 (164 atoms): 461 s on 4 vCPUs (AMD EPYC).", "test of whether clusters break a slab's bonds, on the learned potential PET-OMat-S v1.0.0 (164 atoms): 537 s on 4 vCPUs (AMD EPYC).", "drawing of a cluster's random starts, 14 runs (161 to 166 atoms): 3 to 4 s each on 4 vCPUs (AMD EPYC).", "PBEsol relaxation of a clean slab, 2 runs (160 atoms): 266 to 339 s each on 16 vCPUs (Intel Xeon).", "rev-vdW-DF2 relaxation of a clean slab, 2 runs (160 atoms): 228 to 1,029 s each on 16 vCPUs (AMD EPYC, Intel Xeon).", "r²SCAN+rVV10 single point of a clean slab, with the search for lower states, in the DFT code (160 atoms): 132 s on 16 vCPUs (AMD EPYC).", "r²SCAN+rVV10 states of a free atom in the DFT code (1 atoms): 58 s on 8 vCPUs (AMD EPYC).", "r²SCAN+rVV10 single point of a clean slab, for its band edges, in the DFT code (160 atoms): 9 s on one H200.", "PBEsol single point of a clean slab, with the search for lower states, in the DFT code (160 atoms): 150 s on 16 vCPUs (AMD EPYC).", "PBEsol states of a free atom in the DFT code (1 atoms): 46 s on 8 vCPUs (Intel Xeon).", "rev-vdW-DF2 single point of a clean slab, with the search for lower states, in the DFT code (160 atoms): 121 s on 16 vCPUs (AMD EPYC).", "rev-vdW-DF2 states of a free atom in the DFT code (1 atoms): 109 s on 8 vCPUs (Intel Xeon).", "HSE06+D3(BJ) single point of a clean slab, with the search for lower states, in the DFT code (160 atoms): 59 s on one H200.", "HSE06+D3(BJ) states of a free atom in the DFT code (1 atoms): 38 s on 8 vCPUs (Intel Xeon).", "HSE06+D3(BJ) single point of a clean slab, for its band edges, in the DFT code (160 atoms): 12 s on one H200."]}